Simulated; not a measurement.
{"property": "cleavage with guests", "host": "RuAl", "host_structure": "B2", "plane": "(1 1 0)", "guest": "Fe on Ru sites", "coverage": "1.99 per nm², which is 1 in 4 of the plane's own cells", "series": ["The cleavage of B2 RuAl on (1 1 0), with guests on Ru sites, 1 in 4 cells", "The cleavage of B2 RuAl on (1 1 0), with Fe on Ru sites"], "definition": "The guests lie in an ordered sheet at the cut. The work of separation is the energy to part the crystal at a cut, per unit area, and so is the sum of the two new faces' energies. The rigid one moves the two sides apart with no atom relaxed, and the traction is its slope with the opening. The relaxed work's change for each guest is the guest's energy on the new face less that in the crystal, which is the segregation energy in Rice and Wang's theory of embrittlement. A negative one weakens the crystal. The number of guests is fixed, as in a fast fracture, and every cell is neutral. The relaxed work takes them from their lowest form in the crystal to their lowest on a face, and the rigid one parts the crystal as it has relaxed around them. The rigid values are those of one cut. The cut one layer further along, or one that leaves the guests on the other half, can be weaker. Other defects of the same atoms in the crystal, such as an interstitial guest beside a vacancy, weren't searched, and may be lower. The z axis is the plane's normal, so a slab's upper face is (1 1 0).", "method": "r²SCAN in VASP 6.6.1 (a patched build), on 56 sites that are 14.8 Å thick, in a cell of 7.30 × 7.30 Å at 71°, with about 12.5 Å of vacuum once they're apart. The learned potential PET-MAD ranked the plane's cuts, of which r²SCAN's lowest was taken, and searched the clean faces for a reconstruction in this cell. It then relaxed the guest from the faces' outermost Ru sites, and from each sort of Ru site in the crystal, in 22 relaxations. r²SCAN relaxed the lowest forms, and every value and structure here is DFT's. In the crystal the plane's lattice and the cell's lean were held, and its height relaxed on the coarser mesh, so the traction at no opening isn't quite zero. The guest started from 9 and 3 μB, which VASP spreads over all its valence electrons, so that its d shell gets under half. In the guest's relaxations, the host's own atoms were given moments only on a face whose clean form has some. Proposed forms in which a layer peels off were left out, since in a metastable crystal they begin another phase. So were clean faces on which the search's heat or hard shakes had put an atom on another element's site, or sunk one metal below another, which takes diffusion. The slab's middle, with 8 of its atoms, was held as in the crystal. The rest was relaxed on 12 k-points, and the energy is on 32 k-points, with Methfessel–Paxton smearing of 0.2 eV and, where its faces differ, a dipole correction. A relaxation had that only if the slab has a gap and its two vacuum levels differ by over 1 eV. The closed cell has the same points in the plane, and its cut was opened by lengthening its third vector, with fewer points along that as it opens, which can move the curve's tail by up to 3% of the work. All values are from plane waves to 600 eV and the PAW datasets Ru_sv_GW, Al and Fe_sv_GW. Stresses were corrected for the basis's Pulay stress. Moments, parallel on each face, were tried on any d elements among the atoms that lose bonds. A magnetic state is given if it's over 4 meV lower, so where moments are just setting in, a traction can be too high by a few per cent of the peak. PBEsol, RPBE and r²SCAN+rVV10 repeated the key energies, and the traction at r²SCAN's peak, as single points on its structures, strained to their own lattices, but for r²SCAN+rVV10, which is on r²SCAN's. The other functionals had the starting moments of r²SCAN's magnetic states, and tried no others. Bader's charges are from critic2. Neighbours are listed out to 3.15 Å, or to 1.22 times the nearest one's distance if that is more, and gaps are those on the k-mesh. There is no spin–orbit coupling, zero-point motion or temperature.", "known_errors": "Values of this sort haven't been checked against measurements. In a few tests, a finer k-mesh, a thicker slab or single points in a second code, our DFT code, moved a guest's change in the relaxed work by about 0.01 eV, or under 1% of its cell's work. A harder search of 9 random cases moved none by over 0.01 eV. Those forms are included, but a face, or a guest on a site, may have a lower one too. The changes in the rigid work and the traction depend far more on the guest's form, and on how it lies to the cut: with N in AlN, two equally low forms give the first as 0.0 and −1.0 eV. ", "doubts": ["Some of these results are doubtful; see the notes after them."], "change_in_the_relaxed_work_eV_per_guest": {"r2SCAN": -0.34, "PBEsol": -0.36, "RPBE": -0.31, "r2SCAN+rVV10": -0.38}, "agreement_on_that_change": "The methods agree on the sign. They span 0.07 eV, or 20% of their mean size.", "change_in_the_relaxed_work_percent": {"r2SCAN": -2.2, "PBEsol": -2.3, "RPBE": -2.3, "r2SCAN+rVV10": -2.2}, "change_in_the_rigid_work_eV_per_guest": {"r2SCAN": -0.18, "PBEsol": -0.13, "RPBE": -0.13, "r2SCAN+rVV10": -0.21}, "change_in_the_peak_traction_percent": {"r2SCAN": -2.8, "PBEsol": -1.4, "RPBE": -1.7, "r2SCAN+rVV10": -2.7}, "agreement_on_the_traction's_change": "A method is within 1.5 percentage points of zero, so the sign is unsure. The methods span 1.4 percentage points, or 65% of their mean size.", "relaxed_work_of_separation_J_per_m2": {"with_guests": {"r2SCAN": 4.76, "PBEsol": 4.95, "RPBE": 4.03, "r2SCAN+rVV10": 5.31}, "clean": {"r2SCAN": 4.87, "PBEsol": 5.06, "RPBE": 4.12, "r2SCAN+rVV10": 5.44}}, "peak_traction_GPa": {"with_guests": {"r2SCAN": 34.4, "PBEsol": 34.4, "RPBE": 29.6, "r2SCAN+rVV10": 35.7}, "clean": {"r2SCAN": 35.3, "PBEsol": 34.9, "RPBE": 30.1, "r2SCAN+rVV10": 36.6}}, "cut": {"bonds_broken_in_the_cell": "16 Ru–Al of 2.58 Å, 8 Ru–Ru of 2.98 Å, 8 Al–Al of 2.98 Å", "outermost_atoms": "4 Ru + 4 Al on both faces", "gap_between_its_atomic_planes_ang": 2.11}, "perfect_crystal_r2SCAN": {"space_group": "Pm-3m (221)", "conventional_cell_to_which_the_indices_refer": {"a_ang": 2.981}, "atoms": [{"element": "Ru", "neighbours_ang": "8 Al at 2.582, 6 Ru at 2.981", "bader_charge_e": -2.05}, {"element": "Al", "neighbours_ang": "8 Ru at 2.582, 6 Al at 2.981", "bader_charge_e": 2.05}]}, "guest_in_the_crystal_r2SCAN": {"distance_from_the_cut's_middle_ang": 1.05, "neighbours_ang": "4 Al at 2.681, 4 Al at 2.696, 2 Ru at 2.846, 4 Ru at 2.876", "bader_charge_e": -0.12, "moment_muB": 2.85, "expansion_along_the_normal_ang": 0.01, "starts_on_the_coarser_mesh": [{"start": "one of the search's, from 9 μB on the guest", "ended": "as the one given"}, {"start": "one of the search's, from 3 μB on the guest", "energy_eV": 0.0}], "structure": {"cell_ang": [[5.962, -4.216, 0.0], [5.962, 4.216, 0.0], [0.0, -2.108, 14.764]], "atoms_ang": ["Ru 0.000 2.035 0.974", "Al -1.538 -0.001 1.141", "Ru 0.000 4.214 3.144", "Al -1.476 2.105 3.143", "Ru 0.000 6.324 5.265", "Al -1.474 4.218 5.281", "Ru 0.000 8.431 7.390", "Al -1.487 6.324 7.371", "Ru 0.000 10.541 9.511", "Al -1.477 8.430 9.509", "Ru 0.000 12.720 11.682", "Al -1.486 10.540 11.612", "Al -1.552 12.550 13.711", "Ru 2.981 2.107 1.066", "Al 1.538 -0.001 1.141", "Ru 2.962 4.215 3.197", "Al 1.476 2.105 3.143", "Ru 2.985 6.324 5.266", "Al 1.474 4.218 5.281", "Ru 2.985 8.431 7.390", "Al 1.487 6.324 7.371", "Ru 2.962 10.540 9.458", "Al 1.477 8.430 9.509", "Ru 2.981 12.648 11.589", "Al 1.486 10.540 11.612", "Ru 2.846 14.755 13.710", "Al 1.552 12.550 13.711", "Ru 5.962 2.178 0.978", "Al 4.476 -0.001 1.043", "Ru 5.962 4.215 3.182", "Al 4.485 2.109 3.146", "Ru 5.962 6.325 5.263", "Al 4.475 4.215 5.284", "Ru 5.962 8.430 7.392", "Al 4.488 6.321 7.374", "Ru 5.962 10.540 9.473", "Al 4.486 8.434 9.512", "Ru 5.962 12.577 11.677", "Al 4.423 10.541 11.514", "Ru 5.962 14.755 13.710", "Al 4.410 12.744 13.708", "Ru 8.943 2.107 1.066", "Al 7.448 -0.001 1.043", "Ru 8.961 4.215 3.197", "Al 7.439 2.109 3.146", "Ru 8.939 6.324 5.266", "Al 7.449 4.215 5.284", "Ru 8.939 8.431 7.390", "Al 7.436 6.321 7.374", "Ru 8.961 10.540 9.458", "Al 7.438 8.434 9.512", "Ru 8.943 12.648 11.589", "Al 7.500 10.541 11.514", "Ru 9.077 14.755 13.710", "Al 7.513 12.744 13.708", "Fe 0.000 14.755 13.710"]}}, "guest_on_a_face_r2SCAN": {"face": "upper", "height_over_the_host's_outermost_atom_ang": -0.21, "neighbours_ang": "2 Al at 2.593, 2 Ru at 2.719, 4 Al at 2.731, 2 Ru at 2.807", "bader_charge_e": -0.03, "moment_muB": 2.98, "work_function_eV": {"upper_face": 4.66, "lower_face": 4.79}, "moment_muB_per_cell": 4.36, "starts_on_the_coarser_mesh": [{"start": "one of the search's, from 9 μB on the guest", "ended": "as the one given"}, {"start": "one of the search's, from 3 μB on the guest", "energy_eV": 0.0}], "structure": {"cell_ang": [[5.962, -4.216, 0.0], [5.962, 4.216, 0.0], [0.0, 0.0, 25.1]], "atoms_ang": ["Ru 0.000 2.108 6.257", "Al -1.490 0.000 6.294", "Ru 0.000 4.215 8.373", "Al -1.493 2.108 8.351", "Ru 0.000 6.324 10.454", "Al -1.490 4.217 10.468", "Ru 0.000 8.431 12.574", "Al -1.490 6.324 12.574", "Ru 0.000 10.539 14.717", "Al -1.471 8.426 14.702", "Ru 0.000 12.742 16.901", "Al -1.473 10.539 16.831", "Al -1.569 12.526 18.896", "Ru 2.982 2.108 6.253", "Al 1.491 0.000 6.294", "Ru 2.981 4.216 8.373", "Al 1.493 2.108 8.351", "Ru 2.982 6.324 10.458", "Al 1.490 4.217 10.468", "Ru 2.981 8.431 12.574", "Al 1.491 6.324 12.574", "Ru 2.949 10.539 14.656", "Al 1.472 8.426 14.702", "Ru 2.981 12.647 16.766", "Al 1.474 10.539 16.831", "Ru 2.803 14.755 18.884", "Al 1.570 12.526 18.896", "Ru 5.962 2.108 6.253", "Al 4.472 0.000 6.294", "Ru 5.962 4.217 8.373", "Al 4.472 2.108 8.352", "Ru 5.962 6.324 10.453", "Al 4.472 4.214 10.468", "Ru 5.962 8.431 12.574", "Al 4.472 6.324 12.574", "Ru 5.962 10.539 14.672", "Al 4.491 8.437 14.702", "Ru 5.962 12.552 16.901", "Al 4.387 10.539 16.670", "Ru 5.962 14.755 18.943", "Al 4.393 12.768 18.896", "Ru 8.942 2.108 6.253", "Al 7.453 0.000 6.294", "Ru 8.943 4.216 8.373", "Al 7.453 2.108 8.352", "Ru 8.942 6.324 10.458", "Al 7.452 4.214 10.468", "Ru 8.943 8.431 12.574", "Al 7.453 6.324 12.574", "Ru 8.976 10.539 14.656", "Al 7.434 8.437 14.702", "Ru 8.943 12.647 16.766", "Al 7.538 10.539 16.670", "Ru 9.122 14.755 18.884", "Al 7.532 12.768 18.896", "Fe 0.000 14.755 18.729"]}}, "clean_slab_r2SCAN": {"work_function_eV": 4.8, "moment_muB_per_cell": 2.61, "largest_move_from_the_crystal's_sites_ang": 0.04}, "rigid_opening_with_guests_r2SCAN": {"columns": ["opening_ang", "energy_J_per_m2", "traction_GPa", "largest_moment_muB"], "rows": ["0 | 0.0 | -0.02 | 2.85", "0.25 | 0.375 | 26.3 | 2.91", "0.45 | 0.986 | 33.6 | 2.95", "0.56 | 1.359 | 34.4 | 2.96", "0.65 | 1.666 | 33.9 | 2.97", "0.9 | 2.475 | 29.3 | 2.98", "1.4 | 3.611 | 16.7 | 3.0", "2.2 | 4.442 | 5.85 | 3.01", "apart | 4.82 | – | 3.02"]}, "rigid_opening_clean_r2SCAN": {"columns": ["opening_ang", "energy_J_per_m2", "traction_GPa", "largest_moment_muB"], "rows": ["0 | 0.0 | 0.04 | –", "0.25 | 0.389 | 27.1 | –", "0.45 | 1.019 | 34.6 | –", "0.53 | 1.299 | 35.3 | –", "0.65 | 1.712 | 34.2 | 0.27", "0.9 | 2.511 | 29.4 | 0.34", "1.4 | 3.653 | 16.9 | 0.35", "2.2 | 4.492 | 5.88 | 0.33", "apart | 4.876 | – | 0.32"]}, "notes_on_the_results": {"doubts": ["From either of two starts, a single point for PBEsol's value kept under half the moments of the state that it repeats, so it may be another magnetic state's.", "From either of two starts, a single point for RPBE's value kept under half the moments of the state that it repeats, so it may be another magnetic state's.", "r²SCAN gave the host's atoms at the faces moments of up to 0.41 μB, though the crystal isn't a magnet. It tends to overstate metals' magnetism."]}, "run_times": ["r²SCAN relaxation of the crystal, in VASP (2 atoms): 242 s on 16 vCPUs (AMD EPYC).", "a search of cuts and their faces on the learned potential PET-MAD (14 atoms): 96 s on 16 vCPUs (AMD EPYC).", "r²SCAN relaxation of a slab, in VASP, 2 runs (14 atoms): 678 to 755 s each on 16 vCPUs (AMD EPYC, Intel Xeon).", "r²SCAN relaxation of a slab, from a shake, in VASP (14 atoms): 1,520 s on 16 vCPUs (AMD EPYC).", "a search of faces in a wider cell on the learned potential PET-MAD (56 atoms): 302 s on 16 vCPUs (AMD EPYC).", "r²SCAN relaxation of a slab, in VASP, 6 runs (56 atoms): 4,438 to 16,279 s each on 32 vCPUs (AMD EPYC, Intel Xeon).", "r²SCAN relaxation of a slab, from a shake, in VASP (56 atoms): 13,866 s on 32 vCPUs (AMD EPYC).", "a search of a guest's sites on the learned potential PET-MAD (56 atoms): 111 s on 16 vCPUs (Intel Xeon).", "r²SCAN single point of the closed cell, in VASP, 3 runs (56 atoms): 1,090 to 5,281 s each on 32 vCPUs (AMD EPYC).", "r²SCAN single point of a slab, in VASP, 5 runs (56 atoms): 4,129 to 21,704 s each on 32 vCPUs (AMD EPYC, Intel Xeon).", "r²SCAN single point of a partly opened cut, in VASP, 14 runs (56 atoms): 2,620 to 11,729 s each on 32 vCPUs (AMD EPYC, Intel Xeon).", "PBEsol relaxation of the crystal, in VASP (2 atoms): 28 s on 16 vCPUs (AMD EPYC).", "PBEsol single point of the closed cell, in VASP, 2 runs (56 atoms): 920 to 4,105 s each on 32 vCPUs (AMD EPYC).", "PBEsol single point of a slab, in VASP, 8 runs (56 atoms): 2,849 to 9,609 s each on 32 vCPUs (AMD EPYC, Intel Xeon).", "PBEsol single point of a partly opened cut, in VASP, 3 runs (56 atoms): 1,486 to 6,979 s each on 32 vCPUs (AMD EPYC).", "RPBE relaxation of the crystal, in VASP (2 atoms): 31 s on 16 vCPUs (AMD EPYC).", "RPBE single point of the closed cell, in VASP, 2 runs (56 atoms): 760 to 7,346 s each on 32 vCPUs (Intel Xeon).", "RPBE single point of a slab, in VASP, 6 runs (56 atoms): 4,161 to 8,494 s each on 32 vCPUs (AMD EPYC, Intel Xeon).", "RPBE single point of a partly opened cut, in VASP, 2 runs (56 atoms): 1,496 to 3,281 s each on 32 vCPUs (AMD EPYC).", "r²SCAN+rVV10 single point of the closed cell, in VASP, 2 runs (56 atoms): 1,974 to 3,848 s each on 32 vCPUs (AMD EPYC, Intel Xeon).", "r²SCAN+rVV10 single point of a slab, in VASP, 5 runs (56 atoms): 3,779 to 7,822 s each on 32 vCPUs (AMD EPYC, Intel Xeon).", "r²SCAN+rVV10 single point of a partly opened cut, in VASP, 2 runs (56 atoms): 1,692 to 8,032 s each on 32 vCPUs (Intel Xeon).", "r²SCAN relaxation of the crystal with its guest, in VASP, 2 runs (56 atoms): 9,750 to 9,793 s each on 32 vCPUs (AMD EPYC, Intel Xeon)."]}